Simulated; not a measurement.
{"formula": "KSr(NH2)3", "space_group": "P2_1/c", "property": "Bader charges", "method": {"name": "r²SCAN, with Bader's analysis of the density", "program": "our DFT code", "known_error": "In our tests on over 100 crystals, our DFT code's and VASP's mean charges of an element differed by 0.01 e in the median, and by about 0.3 e at most, in perchlorates, where our DFT code's match a calculation with all the electrons."}, "notes": ["A Bader charge is not an oxidation state: in a salt it's usually smaller, and in an alloy it also counts how the atoms share the space.", "Our own script averages the atoms' charges, and gives any maximum of the density on a bond between two like atoms of a non-metal or metalloid to those atoms.", "The remaining notes are on the crystal's structure and ground state.", "The gap in r²SCAN is typically 20 to 30% too narrow, by our tests."], "structure": {"cell": {"a": 6.808, "b": 11.582, "c": 7.097, "beta": 109.45}, "sites": [["K", "4e", 0.2384, 0.0832, 0.111], ["Sr", "4e", 0.3575, 0.7388, 0.5892], ["N", "4e", 0.1057, 0.6518, 0.7574], ["N", "4e", 0.3114, 0.5823, 0.3154], ["N", "4e", 0.3623, 0.1749, 0.5449], ["H", "4e", 0.0685, 0.5843, 0.8317], ["H", "4e", 0.0256, 0.2019, 0.7768], ["H", "4e", 0.1562, 0.5851, 0.2322], ["H", "4e", 0.2138, 0.1682, 0.5478], ["H", "4e", 0.3479, 0.5002, 0.2863], ["H", "4e", 0.4064, 0.09, 0.5546]], "relaxed_in": "r²SCAN", "starting_structure": "a guess, made by putting other elements into another crystal's structure, and relaxing or resizing it with learned potentials"}, "values": {"mean_charges_e": {"K": 0.83, "Sr": 1.59, "N": -1.39, "H": 0.29}, "mean_basin_volumes_Å3": {"K": 21.2, "Sr": 18.1, "N": 19.9, "H": 5.5}}, "ground_state": {"method": "r²SCAN", "program": "our DFT code", "energy_above_hull_meV_per_atom": 0, "magnetic_order": "none"}, "run_times": {"this_property": ["Our DFT code, r²SCAN single point with Bader charges (44 atoms, 90 k-points): 23 s on 16 vCPUs (Intel Xeon)."]}}